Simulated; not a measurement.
{"series": "Adsorption of compounds of B on a free monolayer of MoS₂", "what_changes": "the ligands", "about": "These values are gathered from the members' own records, and the series may have further members that aren't given here. A pair of members is compared in the methods that have both. The methods disagree on it if two put it in opposite orders, each by more than any stated margin, and it's otherwise too close to tell if one is within that margin. Signs are counted likewise. A percentage is null where the mean size is within the margin. Agreement between methods doesn't show that they're right.", "quantities": [{"quantity": "adsorption energy, in eV", "methods_and_checks": ["Plane-wave PAW DFT, with one adsorbate in a periodic slab's cell. A learned potential proposed the poses, r²SCAN+rVV10 relaxed the best, and the other functionals took its lowest structure, which they relaxed again on metals and left as it was elsewhere, so another form may be lower in them. Each value is for the lowest structure found in which the adsorbate stays whole, counted from the clean slab and the free adsorbate, and is negative for binding. A member that reacted in every start, or in effect in its lowest structure, is missing. Reactions weren't searched for and no barrier was calculated, so a member with no remark on a lower product may be only metastable too. Members can also differ in their cell, as each one's coverage shows, and unlike surfaces in their slab's thickness and in how fully they're ended."], "members": [{"member": "BH3", "note": "0.7 per nm²; B bonded to the surface's S at 1.95 Å; counted from the monomer, though its vapour can be largely dimers; its class is unchecked against measurements", "r²SCAN+rVV10": -0.8, "rev-vdW-DF2": -0.78, "RPBE-D3": -0.82, "HSE06-D3": -0.9, "ωB97M-V": -0.65}, {"member": "BF3", "note": "0.7 per nm²; no bond to the surface; its class is unchecked against measurements", "r²SCAN+rVV10": -0.26, "rev-vdW-DF2": -0.21, "RPBE-D3": -0.19, "HSE06-D3": -0.26, "ωB97M-V": -0.26}, {"member": "BCl3", "note": "0.7 per nm²; no bond to the surface; its class is unchecked against measurements", "r²SCAN+rVV10": -0.36, "rev-vdW-DF2": -0.35, "RPBE-D3": -0.38, "HSE06-D3": -0.54, "ωB97M-V": -0.44}, {"member": "BMe3", "note": "0.7 per nm²; no bond to the surface; its class is unchecked against measurements", "r²SCAN+rVV10": -0.36, "rev-vdW-DF2": -0.36, "RPBE-D3": -0.4, "HSE06-D3": -0.51, "ωB97M-V": -0.45}], "agreement": {"margin": 0.05, "all methods": {"on_each_member's_sign": {"agree": 4, "disagree": 0}, "on_each_pair's_order": {"agree": 5, "disagree": 0, "too_close_to_tell": 1}}, "rev-vdW-DF2 against r²SCAN+rVV10": {"on_each_member's_sign": {"agree": 4, "disagree": 0}, "on_each_pair's_order": {"agree": 5, "disagree": 0, "too_close_to_tell": 1}, "mean_difference": 0.02, "mean_absolute_difference_as_percent_of_the_mean_size": 4.5, "mean_absolute_difference_in_changes_between_members_as_percent_of_their_mean_size": 9.9}, "RPBE-D3 against r²SCAN+rVV10": {"on_each_member's_sign": {"agree": 4, "disagree": 0}, "on_each_pair's_order": {"agree": 5, "disagree": 0, "too_close_to_tell": 1}, "mean_difference": -0.0025, "mean_absolute_difference_as_percent_of_the_mean_size": 8.4, "mean_absolute_difference_in_changes_between_members_as_percent_of_their_mean_size": 20.4}, "HSE06-D3 against r²SCAN+rVV10": {"on_each_member's_sign": {"agree": 4, "disagree": 0}, "on_each_pair's_order": {"agree": 5, "disagree": 0, "too_close_to_tell": 1}, "mean_difference": -0.108, "mean_absolute_difference_as_percent_of_the_mean_size": 24.2, "mean_absolute_difference_in_changes_between_members_as_percent_of_their_mean_size": 36.4}, "ωB97M-V against r²SCAN+rVV10": {"on_each_member's_sign": {"agree": 4, "disagree": 0}, "on_each_pair's_order": {"agree": 5, "disagree": 0, "too_close_to_tell": 1}, "mean_difference": -0.005, "mean_absolute_difference_as_percent_of_the_mean_size": 18.0, "mean_absolute_difference_in_changes_between_members_as_percent_of_their_mean_size": 49.4}}}]}